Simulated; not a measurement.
{"property": "segregation of a dopant, solute or vacancy to a planar fault", "host": "Rh", "host_structure": "fcc", "fault": "intrinsic stacking fault on (1 1 1)", "guest": "interstitial C", "series": ["Interstitials at the intrinsic stacking fault on (1 1 1) in fcc Rh"], "definition": "A segregation energy is that of the cell with the guest at a site, less that with it at the reference, 11.0 Å from the fault's middle. A negative one means that the fault binds the guest.", "method": "r²SCAN, with plane waves and PAW, in a fixed periodic cell of 132 sites, in which the faults lie 24 Å apart and the guest 9.3 Å from its images. The learned potential PET-MAD, which knows no charge, relaxed 12 starts, in the empty spheres near the fault and far from it. r²SCAN relaxed every atom from 4 starts, among them the potential's lowest forms, keeping each start's symmetry. The plane waves faded out smoothly about a cutoff of 450 eV, with Gaussian smearing of 0.2 eV, and energies are taken to zero width. It was relaxed on 4×4×1 k-points, and its energy is on 7×7×2. The DFT code's search for lower electronic states ran on each final structure, on the coarser mesh, and included magnetic ones. PBEsol and RPBE repeated the main sites as single points on r²SCAN's structures, at 390 and 390 eV. The structures were scaled by 0.995 for PBEsol and 1.014 for RPBE, which brings the pure host to that functional's own volume. There is no spin–orbit coupling, and no vibration or temperature. Neighbours are listed out to 3.28 Å, or to 1.22 times the nearest one's distance if that is more.", "known_errors": "These segregation energies haven't been checked against measurements. Wider or longer cells, or denser k-meshes, moved the energies of ten substitutional solutes in nonmagnetic elemental metals by 0.005 eV (5%) on average, and at most by 0.02. Larger cells weren't tried in compounds. A search with three times the starts and no symmetry changed one of 13 cases drawn at random, none of them an interstitial, by over 0.01 eV. That was Ni in TiN, by 0.06, which can leave its site in several directions. A metal's expansion is an estimate, corrected by the finer mesh's stress and a guessed stiffness, and can differ by 0.05 Å from its relaxed structure's.", "segregation_energy_on_the_lowest_site_found_in_the_fault's_own_layers_eV": {"r2SCAN": 0.174, "PBEsol": 0.205, "RPBE": 0.179}, "agreement": "The methods agree on the sign. They span 0.031, or 17% of their mean size.", "lowest_site_near_the_fault": {"height_ang": 4.39, "segregation_energy_eV": {"r2SCAN": 0.017, "PBEsol": 0.013, "RPBE": 0.011}}, "sites": [{"height_ang": 0.0, "segregation_energy_eV": {"r2SCAN": 0.317}, "r2SCAN": {"neighbours_ang": "6 Rh at 1.998", "bader_charge_e": -0.6, "segregation_on_the_coarser_mesh_eV": 0.267}}, {"height_ang": 2.25, "segregation_energy_eV": {"r2SCAN": 0.174, "PBEsol": 0.205, "RPBE": 0.179}, "r2SCAN": {"neighbours_ang": "3 Rh at 1.985, 3 Rh at 2.011", "bader_charge_e": -0.59, "segregation_on_the_coarser_mesh_eV": 0.137}}, {"height_ang": 4.39, "segregation_energy_eV": {"r2SCAN": 0.017, "PBEsol": 0.013, "RPBE": 0.011}, "r2SCAN": {"neighbours_ang": "6 Rh at 1.999", "bader_charge_e": -0.59, "segregation_on_the_coarser_mesh_eV": -0.021}}, {"height_ang": -10.97, "role": "the reference", "stands_at_eV": 0.0, "r2SCAN": {"neighbours_ang": "6 Rh at 1.999", "bader_charge_e": -0.59}}], "relaxation_volume_at_the_reference_from_the_cell's_pressure_r2SCAN_ang3": 8.2, "clean_fault_r2SCAN": {"energy_mJ_per_m2": 248, "expansion_along_the_normal_ang": 0.0, "volume_for_each_site_ang3": 13.73}, "perfect_crystal_r2SCAN": {"space_group": "Fm-3m (225)", "unstrained_cell_to_which_the_indices_refer": {"a_ang": 3.801, "b_ang": 3.801, "c_ang": 3.801, "alpha": 90.0, "beta": 90.0, "gamma": 90.0}, "bulk_modulus_at_fixed_shape_and_sites_GPa": 281}, "structures_r2SCAN": {"about": "The atoms are those nearest the guest, in Å from it, with z along the fault's normal.", "cell_ang": [[8.063, -4.655, 0.0], [0.0, 9.311, 0.0], [0.0, 0.0, 24.144]], "at_a_height_of_2.25_ang": ["C 0.000 0.000 0.000", "Rh 1.415 0.817 1.127", "Rh 0.000 -1.634 1.127", "Rh -1.415 0.817 1.127", "Rh -1.401 -0.809 -1.195", "Rh 1.401 -0.809 -1.195", "Rh 0.000 1.617 -1.195", "Rh 0.000 0.000 3.306", "Rh -2.723 -1.572 1.070", "Rh 2.723 -1.572 1.070", "Rh 0.000 3.144 1.070", "Rh 2.718 1.569 -1.159", "Rh 0.000 -3.138 -1.159", "Rh -2.718 1.569 -1.159", "Rh 1.349 0.779 -3.387", "Rh 0.000 -1.558 -3.387", "Rh -1.349 0.779 -3.387", "Rh 1.338 2.338 3.268", "Rh 2.694 -0.010 3.268", "Rh -1.355 -2.328 3.268", "Rh 1.355 -2.328 3.268", "Rh -2.694 -0.010 3.268", "Rh -1.338 2.338 3.268", "Rh 1.356 -3.883 1.054", "Rh -2.684 3.116 1.054", "Rh 2.684 -3.107 -1.149", "Rh -1.349 3.878 -1.149", "Rh -2.708 -1.564 -3.396", "Rh 2.708 -1.564 -3.396", "Rh 0.000 3.127 -3.396"], "at_the_reference": ["C 0.000 0.000 0.000", "Rh -1.410 -0.814 -1.161", "Rh 1.409 0.814 1.161", "Rh 0.000 1.628 -1.161", "Rh 1.410 -0.814 -1.161", "Rh 0.000 -1.627 1.161", "Rh -1.409 0.814 1.161", "Rh -2.722 -1.571 1.117", "Rh 2.722 -1.571 1.117", "Rh 0.000 3.143 1.117", "Rh 2.722 1.572 -1.119", "Rh 0.000 -3.144 -1.119", "Rh -2.722 1.572 -1.119", "Rh 0.000 0.000 3.353", "Rh 0.000 0.000 -3.354", "Rh 1.355 -3.881 1.099", "Rh -2.684 3.114 1.099", "Rh -1.355 3.881 -1.101", "Rh 2.684 -3.114 -1.101", "Rh 1.339 2.336 3.314", "Rh 1.353 2.327 -3.315", "Rh 2.692 -0.008 3.314", "Rh 2.692 0.008 -3.315", "Rh -1.353 -2.327 3.314", "Rh -1.339 -2.335 -3.315", "Rh 1.353 -2.327 3.314", "Rh 1.339 -2.335 -3.315", "Rh -2.692 -0.008 3.314", "Rh -2.692 0.008 -3.315", "Rh -1.339 2.336 3.314"]}, "run_times": ["r²SCAN relaxation of the perfect crystal, in the DFT code (1 atoms): 13 s on 8 vCPUs (AMD EPYC).", "r²SCAN relaxation of a fault, with single points of it and of the perfect crystal, in the DFT code (11 atoms): 267 s on 16 vCPUs (AMD EPYC).", "a search of a guest's sites and forms on the learned potential PET-MAD (132 atoms): 47 s on 16 vCPUs (AMD EPYC).", "r²SCAN runs of the wide cell without a guest, in the DFT code, 2 runs (132 atoms): 128 to 260 s each on 16 vCPUs (AMD EPYC).", "r²SCAN relaxation and single point of a guest at one site, in the DFT code, 4 runs (133 atoms): 1,430 to 2,540 s each on 16 vCPUs (AMD EPYC).", "PBEsol search for the perfect crystal's volume, in the DFT code (1 atoms): 7 s on 8 vCPUs (AMD EPYC).", "PBEsol single points on r²SCAN's structures, in the DFT code, 3 runs (133 atoms): 821 to 1,066 s each on 16 vCPUs (AMD EPYC).", "RPBE search for the perfect crystal's volume, in the DFT code (1 atoms): 8 s on 8 vCPUs (AMD EPYC).", "RPBE single points on r²SCAN's structures, in the DFT code, 3 runs (133 atoms): 928 to 1,141 s each on 16 vCPUs (AMD EPYC)."]}